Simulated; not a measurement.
{"property": "local vibrational modes of a defect", "host": "diamond", "formula": "C", "defect": "N on a site of C paired with a vacancy of C", "symbol": "N_C–v_C", "charge": "+1", "space_group_of_the_host": "Fd-3m", "series": ["Local modes of N on a site of C paired with another defect, in diamond", "Local modes of N_C–v_C in diamond, by charge", "Local modes of N_C–v_C(+1) across hosts"], "method": "Every value is calculated by DFT, and not measured, in the plane-wave PAW program VASP 6.6.1, and is in the meta-GGA r²SCAN unless it's under another method's name. The cell has 96 sites, on the lattice of r²SCAN in our DFT code, with one mean-value k-point, a cutoff of 500 eV and the PAW files C_GW_new and N_GW_new. Its charge has a uniform background, and its forces no correction for that. Each run began with a rough one in PBEsol, from neutral atoms, whose mismatch in charge can set off a BRMIX warning there. The form and spin that it starts from were the lowest at this charge in HSE06, in a search of many sites, shapes and spins in our DFT code, on an earlier build, in which this charge is stable for some Fermi levels. That leaves out states whose carrier spreads into the host's bands. Such a search misses a lower form in about 4% of cases. r²SCAN relaxed that start, and moved the light atom (N#1) by ±0.02 Å along three axes. The other force constants began as the perfect supercell's in r²SCAN, with guessed springs for new bonds. Those that a local mode needs were then calculated, by further moves along it, until at least 95% of it lay along calculated moves. That analysis is by our own code. To compare methods, the screened hybrid HSE06 and the GGAs PBEsol and RPBE were each set to relax the defect in that cell, and to move one light atom there along its stiffest axis. All keep that one lattice. Each method's own would change its values. There is no dispersion term, spin–orbit coupling, temperature or zero-point expansion of the lattice.", "lab_check": "For modes of heavier atoms, r²SCAN passed a check against 45 measured lines in semiconductors, with none in an oxide. It found no mode for one. Its harmonic values of the rest were 2.0% off on average and 9% at worst, and its changes between defects in one host were 8% off, with the right sign in 269 of the 270 that were over 3%. HSE06 was about 2% off, and PBEsol and RPBE 3 to 4% too low. Over both H and heavier atoms, 45 isotope shifts were 4.6% off. Most of the measured lines were read in abstracts, reviews and tables, and no mode in a gap of the host's bands was among them.", "known_error": "In 95 defects in oxides, nitrides and other crystals with wide gaps, a cell of about twice this size changed local modes by 0.5% on average and 2.6% at most, but for one that relaxed otherwise. A 2×2×2 k-mesh changed those of about 120 defects by 0.2% on average and 3% at most. Harder PAW files at 950 eV changed 115 defects' modes by 0.5% on average and 7% at most. Moving every atom changed three defects' by at most 0.2%. A mode near a band's edge can count as local in one cell and not in another, and one can be missed if it's weakly localised, above all in a gap, or if it lies mostly on a displaced neighbour. Under 1,000 cm⁻¹ HSE06's values, which come from its forces, are now and then rough. ", "definitions": "A local mode here lies outside the perfect crystal's phonon bands (over 1% above their top, or in a gap and 2.5% clear of them), and has at least 30% of its kinetic energy on the light atoms and their neighbours. The defect's other atoms may have modes of their own, which are given apart, and only where they were calculated and lie over 2% above the bands. The point group is that of the atoms within about 3 Å of the defect, to 0.05 Å. Modes that it makes degenerate are given as one, at their mean, since the cell's shape and its k-points can split them, and can lower the point group too. Wavenumbers are harmonic unless they're called anharmonic, and are for each element's commonest isotope. Whether a mode shows in infrared absorption or Raman scattering isn't calculated. A light atom's force constants and own wavenumbers are with every other atom held, along its three principal axes, and aren't lines of a spectrum. Its quartiles are those of the wavenumbers among which its kinetic energy along that axis is shared once all atoms move. Inside the host's bands these are rough, since they rest mostly on the perfect crystal's force constants, and are no sharp lines. A small v is a vacancy.", "structure_in_r²SCAN": {"shape": "One N lies on a 4-fold site of C, with 3 C at 1.48 Å. A 4-fold site of C is empty, 1.66 Å from the N.", "point_group": "C3v", "atoms_Å": {"N#1": "0.000 0.000 0.000", "C#2": "-0.913 -0.820 0.822", "C#3": "0.827 -0.820 -0.919", "C#4": "0.826 0.921 0.821"}, "largest_force_left_eV/Å": 0.005}, "electrons_in_r²SCAN": {"net_spin_μB": 0, "least_gap_within_one_spin_at_the_k_point_eV": 1.26, "energies_of_other_net_spins_above_it_unrelaxed_eV": {"2 μB": 0.7}}, "top_of_the_host's_phonon_bands_in_r²SCAN": "1349 cm⁻¹, from the force constants of a perfect cell of 216 sites.", "local_modes": "In r²SCAN none was found about N#1, whose motion is shared among the host's own modes, or only weakly localised.", "light_atoms_in_r²SCAN": [{"atom": "N#1", "neighbours_Å": {"C#2": 1.477, "C#3": 1.484, "C#4": 1.484}, "principal_axes": [{"axis": "0.80 0.37 -0.47", "force_constant_eV/Å²": 42.6, "own_wavenumber_cm⁻¹": 909, "quartiles_cm⁻¹": [670, 910, 1110]}, {"axis": "-0.06 -0.73 -0.68", "force_constant_eV/Å²": 41.5, "own_wavenumber_cm⁻¹": 898, "quartiles_cm⁻¹": [600, 890, 1070]}, {"axis": "0.60 -0.57 0.56", "force_constant_eV/Å²": 24.6, "own_wavenumber_cm⁻¹": 691, "quartiles_cm⁻¹": [540, 640, 740]}]}], "own_wavenumber_of_N#1_along_its_stiffest_axis": {"by_method_cm⁻¹": {"r²SCAN": 909, "HSE06": 935, "PBEsol": 903, "RPBE": 899}, "methods'_range_as_%_of_their_mean": 4.0}, "bonds_by_method_Å": {"mean from N#1 to C#2, C#3 and C#4": {"r²SCAN": 1.482, "HSE06": 1.477, "PBEsol": 1.479, "RPBE": 1.484}}, "host_crystal": {"primitive_cell_Å": ["0.0000 1.7799 -1.7799", "-1.7799 -1.7799 0.0000", "0.0000 1.7799 1.7799"], "supercell_matrices": {"96 sites": [[2, 4, 4], [0, 4, 1], [-2, 0, 3]]}}, "run_times": ["r²SCAN relaxation, force constants and local modes, in VASP, in the small cell (95 atoms): 800 s on 16 vCPUs (Intel Xeon).", "HSE06 relaxation and displacements, in VASP, in the small cell (95 atoms): 1,165 s on 16 vCPUs (AMD EPYC).", "PBEsol relaxation and displacements, in VASP, in the small cell (95 atoms): 170 s on 16 vCPUs (Intel Xeon).", "RPBE relaxation and displacements, in VASP, in the small cell (95 atoms): 172 s on 16 vCPUs (Intel Xeon).", "r²SCAN single point at another spin, in VASP, in the small cell (95 atoms): 87 s on 16 vCPUs (AMD EPYC)."]}